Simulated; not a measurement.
{"series": "Thermal ALD from Ru(acac)2(CO)2 and AlH3(N(CH3)3)", "what_changes": "the film or its face", "about": "These values are gathered from the members' own records, and the series may have further members that aren't given here. A pair of members is compared in the methods that have both. The methods disagree on it if two put it in opposite orders, each by more than any stated margin, and it's otherwise too close to tell if one is within that margin. Signs are counted likewise. A percentage is null where the mean size is within the margin. Agreement between methods doesn't show that they're right.", "quantities": [{"quantity": "the lowest temperature at which one dose of the precursor by itself leaves a C atom a nm² in broken ligands, in K", "methods_and_checks": ["Our own mean-field simulations of thermal ALD on one face of the film, every 25 °C from 50 to 650 °C, with rate constants from plane-wave DFT: rev-vdW-DF2's structures and vibrations, and each functional's single points. Doses are 10 Pa of the precursor for 2 s and 100 Pa of each co-reactant for 10 s. optB88-vdW is close kin to rev-vdW-DF2, and RPBE has no dispersion, which can give a molecule a false barrier to landing. The model has only the film's own surface and buries free carbon only where a quantity says so, so it can miss the decomposition that ends a real window. It assumes that by-products never return, so that an uphill cycle can run, that a dose of Si or B limits itself, and that just one layer of a compound film can react in a cycle, and mixes freely. It also assumes that H and a co-reactant's own species don't crowd the precursor's, though in DFT's layers they do. Many windows rest on that, so a note gives rev-vdW-DF2's value with shared crowding where it differs. Each cycle has its own list of steps, whose choice can change a carbon-bearing precursor's growth hundreds of times, and decide whether there is any. A full layer can jam, since a step's products need their whole size in it, which can give a false lack of growth. Growth can be very sensitive to those sizes: making one residue 7% smaller cut one cycle's a hundredfold, and giving fragments that differ only in H their own sizes, in place of one, moved some onsets by over 200 K, in several functionals alike. Growth counts as the film's where it's near its composition, the precursor doesn't go on depositing with its residues, and no one foreign solid stays favoured, with over one atom a nm² of its foreign elements on the face, through all the doses (in unlimited growth, the precursor's) of the last cycle, or of most of the last ones where they swing. One usually is after some dose, so a real film may be impure. Growth doesn't count as self-limited where a longer dose of the precursor, or of a co-reactant with Al or Zn, was found to raise the deposit steeply, to several layers. All four functionals put every checked deposition from a halide, a carbonyl or RuO4 too far uphill, by about half of its enthalpy's mean size, so a lack of growth, or etching, may be false even where they agree. This model missed our pass mark against published processes (70% of each outcome right, and temperatures within 50 K, better than guessing their median and 75% in order). So did an earlier version, whose cases guided its changes. It ran at its own doses, on flat faces, and is fitted to no case, but wasn't built blind to any. Growth counted, self-limited or not, at any temperature that the paper tried, unless one foreign solid stayed favoured. The figures are rev-vdW-DF2's. Its new cases are too few for a pass. Of 6 processes that grew the metal, it grew it in 3, but all of those are just old cases with one more dose. In 6 that grew an oxide or a nitride, it grew no metal, but nothing else either. For 7 precursors, its temperatures of decomposition were a mean 219 K from the published ones (42% of the absolute temperature; +162 K with its sign), or 120 K (23%; +40 K) if their carbon can become graphite, against 85 K for guessing their median. Many of the published ones are only upper bounds, and one is disputed. On the old cases, which are no test of the changes, it grew the metal in 19 of the 24 that did (RPBE in 4, and rev-vdW-DF2 in 2 if every adsorbate crowds every other), and wrongly in 3 of the 11 that didn't. It was off by 78 K (16%; +58 K) in 18 lowest reported temperatures of growth, against 47 K for guessing, and by 267 K (50%; +255 K) in 8 of decomposition, or 126 K (24%; +37 K) with graphite, against 86 K. Temperatures outside 50 to 650 °C count as those ends, and without graphite 9 of the 15 precursors didn't decompose below 650 °C. Most of the processes that grew the metal burn the ligands of Ru, Rh or Ir, and none confirms the model's growth from a chloride, or of a silicide or an aluminide. The model also missed our pass mark on published processes for Co, Cu, Ni, Pt, W and four nitrides, with no silicide or aluminide among them. They were listed beforehand, but the model was then changed after runs on closely related cycles, and a few weren't calculated. In rev-vdW-DF2 it grew the metal in 13 of 15 that did (7 if every adsorbate crowds every other, and 4 in RPBE), though two of those were only a Cu precursor's own decomposition. The count stayed at 13 until more of nitrogen's steps were added, which made it 14, but that came after these results had been seen, so the gain is no test. It grew the metal in just 2 of 12 more that had been set aside as poorer tests. It grew a conducting nitride in 2 of 10 that did, and only from 450 °C. Of 28 that gave an oxide, another nitride or nothing, it wrongly grew the conductor in 11 (4 with that crowding), and nothing in 14. With O₂ or O₃ as the only co-reactant, all 12 processes of Co, Cu, Ni and W really gave oxides, but it gave the metal in 7. It was off by a mean 122 K (23% of the absolute temperature; +89 K with its sign) in 11 lowest reported temperatures of growth, most of all on the nitrides, against 79 K for guessing their median. In 11 temperatures of decomposition, many only bounds and none on Cu or Ni, it was off by 264 K (51%; +264 K), or 135 K (26%; +84 K) with graphite, against 66 K. Those figures count as 650 °C the 2 that didn't grow below that, and the 7 that didn't decompose (1 with graphite)."], "members": [{"member": "Ru(0001)", "note": "None up to 923 K in RPBE. Perhaps lower in rev-vdW-DF2, r²SCAN+rVV10 and optB88-vdW. The precursor's carbon has no sink in the model's main runs, so any that stays shuts the face, and limits the growth by assumption. A lack of deposition by the precursor alone, or a window's upper end, is therefore no sign that it's stable. In the other limit, if its carbon can also become graphite with no barrier, which may be too easy, the precursor alone first goes on depositing at 175 °C in rev-vdW-DF2. Only bare C atoms and chains become graphite, so any other fragments can jam the face, and delay that by over 100 K.", "rev-vdW-DF2": 323.0, "r²SCAN+rVV10": 323.0, "optB88-vdW": 323.0}, {"member": "RuAl(100)", "note": "Perhaps lower in rev-vdW-DF2, r²SCAN+rVV10, optB88-vdW and RPBE. As the precursor lands, a ligand already lets go of much of its hold on the metal, so its binding includes that, and its first barriers aren't those of the whole molecule. Whether a search finds such a form is partly chance, and can make similar precursors' binding differ by over 2 eV. The precursor's carbon has no sink in the model's main runs, so any that stays shuts the face, and limits the growth by assumption. A lack of deposition by the precursor alone, or a window's upper end, is therefore no sign that it's stable. In the other limit, if its carbon can also become graphite with no barrier, which may be too easy, the precursor alone still stops up to 650 °C in rev-vdW-DF2. Other residues, or fragments that don't reach bare C, can still shut the face, so that is no sign of stability either.", "rev-vdW-DF2": 323.0, "r²SCAN+rVV10": 323.0, "optB88-vdW": 323.0, "RPBE": 323.0}, {"member": "RuAl(110)", "note": "None up to 923 K in RPBE. Perhaps lower in rev-vdW-DF2, r²SCAN+rVV10 and optB88-vdW. The precursor's carbon has no sink in the model's main runs, so any that stays shuts the face, and limits the growth by assumption. A lack of deposition by the precursor alone, or a window's upper end, is therefore no sign that it's stable. In the other limit, if its carbon can also become graphite with no barrier, which may be too easy, the precursor alone first goes on depositing at 450 °C in rev-vdW-DF2. Only bare C atoms and chains become graphite, so any other fragments can jam the face, and delay that by over 100 K.", "rev-vdW-DF2": 323.0, "r²SCAN+rVV10": 323.0, "optB88-vdW": 323.0}], "agreement": {"margin": 25.0, "all methods but RPBE": {"on_each_member's_sign": {"agree": 3, "disagree": 0}, "on_each_pair's_order": {"agree": 0, "disagree": 0, "too_close_to_tell": 3}}, "all methods": {"on_each_member's_sign": {"agree": 3, "disagree": 0}, "on_each_pair's_order": {"agree": 0, "disagree": 0, "too_close_to_tell": 3}}, "r²SCAN+rVV10 against rev-vdW-DF2": {"on_each_member's_sign": {"agree": 3, "disagree": 0}, "on_each_pair's_order": {"agree": 0, "disagree": 0, "too_close_to_tell": 3}, "mean_difference": 0.0, "mean_absolute_difference_as_percent_of_the_mean_size": 0.0, "mean_absolute_difference_in_changes_between_members_as_percent_of_their_mean_size": null}, "optB88-vdW against rev-vdW-DF2": {"on_each_member's_sign": {"agree": 3, "disagree": 0}, "on_each_pair's_order": {"agree": 0, "disagree": 0, "too_close_to_tell": 3}, "mean_difference": 0.0, "mean_absolute_difference_as_percent_of_the_mean_size": 0.0, "mean_absolute_difference_in_changes_between_members_as_percent_of_their_mean_size": null}}}, {"quantity": "the lowest temperature at which the precursor by itself goes on depositing if its carbon can also become graphite with no barrier, in K", "methods_and_checks": ["Our own mean-field simulations of thermal ALD on one face of the film, every 25 °C from 50 to 650 °C, with rate constants from plane-wave DFT: rev-vdW-DF2's structures and vibrations, and each functional's single points. Doses are 10 Pa of the precursor for 2 s and 100 Pa of each co-reactant for 10 s. optB88-vdW is close kin to rev-vdW-DF2, and RPBE has no dispersion, which can give a molecule a false barrier to landing. The model has only the film's own surface and buries free carbon only where a quantity says so, so it can miss the decomposition that ends a real window. It assumes that by-products never return, so that an uphill cycle can run, that a dose of Si or B limits itself, and that just one layer of a compound film can react in a cycle, and mixes freely. It also assumes that H and a co-reactant's own species don't crowd the precursor's, though in DFT's layers they do. Many windows rest on that, so a note gives rev-vdW-DF2's value with shared crowding where it differs. Each cycle has its own list of steps, whose choice can change a carbon-bearing precursor's growth hundreds of times, and decide whether there is any. A full layer can jam, since a step's products need their whole size in it, which can give a false lack of growth. Growth can be very sensitive to those sizes: making one residue 7% smaller cut one cycle's a hundredfold, and giving fragments that differ only in H their own sizes, in place of one, moved some onsets by over 200 K, in several functionals alike. Growth counts as the film's where it's near its composition, the precursor doesn't go on depositing with its residues, and no one foreign solid stays favoured, with over one atom a nm² of its foreign elements on the face, through all the doses (in unlimited growth, the precursor's) of the last cycle, or of most of the last ones where they swing. One usually is after some dose, so a real film may be impure. Growth doesn't count as self-limited where a longer dose of the precursor, or of a co-reactant with Al or Zn, was found to raise the deposit steeply, to several layers. All four functionals put every checked deposition from a halide, a carbonyl or RuO4 too far uphill, by about half of its enthalpy's mean size, so a lack of growth, or etching, may be false even where they agree. This model missed our pass mark against published processes (70% of each outcome right, and temperatures within 50 K, better than guessing their median and 75% in order). So did an earlier version, whose cases guided its changes. It ran at its own doses, on flat faces, and is fitted to no case, but wasn't built blind to any. Growth counted, self-limited or not, at any temperature that the paper tried, unless one foreign solid stayed favoured. The figures are rev-vdW-DF2's. Its new cases are too few for a pass. Of 6 processes that grew the metal, it grew it in 3, but all of those are just old cases with one more dose. In 6 that grew an oxide or a nitride, it grew no metal, but nothing else either. For 7 precursors, its temperatures of decomposition were a mean 219 K from the published ones (42% of the absolute temperature; +162 K with its sign), or 120 K (23%; +40 K) if their carbon can become graphite, against 85 K for guessing their median. Many of the published ones are only upper bounds, and one is disputed. On the old cases, which are no test of the changes, it grew the metal in 19 of the 24 that did (RPBE in 4, and rev-vdW-DF2 in 2 if every adsorbate crowds every other), and wrongly in 3 of the 11 that didn't. It was off by 78 K (16%; +58 K) in 18 lowest reported temperatures of growth, against 47 K for guessing, and by 267 K (50%; +255 K) in 8 of decomposition, or 126 K (24%; +37 K) with graphite, against 86 K. Temperatures outside 50 to 650 °C count as those ends, and without graphite 9 of the 15 precursors didn't decompose below 650 °C. Most of the processes that grew the metal burn the ligands of Ru, Rh or Ir, and none confirms the model's growth from a chloride, or of a silicide or an aluminide. The model also missed our pass mark on published processes for Co, Cu, Ni, Pt, W and four nitrides, with no silicide or aluminide among them. They were listed beforehand, but the model was then changed after runs on closely related cycles, and a few weren't calculated. In rev-vdW-DF2 it grew the metal in 13 of 15 that did (7 if every adsorbate crowds every other, and 4 in RPBE), though two of those were only a Cu precursor's own decomposition. The count stayed at 13 until more of nitrogen's steps were added, which made it 14, but that came after these results had been seen, so the gain is no test. It grew the metal in just 2 of 12 more that had been set aside as poorer tests. It grew a conducting nitride in 2 of 10 that did, and only from 450 °C. Of 28 that gave an oxide, another nitride or nothing, it wrongly grew the conductor in 11 (4 with that crowding), and nothing in 14. With O₂ or O₃ as the only co-reactant, all 12 processes of Co, Cu, Ni and W really gave oxides, but it gave the metal in 7. It was off by a mean 122 K (23% of the absolute temperature; +89 K with its sign) in 11 lowest reported temperatures of growth, most of all on the nitrides, against 79 K for guessing their median. In 11 temperatures of decomposition, many only bounds and none on Cu or Ni, it was off by 264 K (51%; +264 K), or 135 K (26%; +84 K) with graphite, against 66 K. Those figures count as 650 °C the 2 that didn't grow below that, and the 7 that didn't decompose (1 with graphite)."], "members": [{"member": "Ru(0001)", "note": "No temperature can be given in RPBE. The precursor's carbon has no sink in the model's main runs, so any that stays shuts the face, and limits the growth by assumption. A lack of deposition by the precursor alone, or a window's upper end, is therefore no sign that it's stable. In the other limit, if its carbon can also become graphite with no barrier, which may be too easy, the precursor alone first goes on depositing at 175 °C in rev-vdW-DF2. Only bare C atoms and chains become graphite, so any other fragments can jam the face, and delay that by over 100 K.", "rev-vdW-DF2": 448.0, "r²SCAN+rVV10": 473.0, "optB88-vdW": 423.0}, {"member": "RuAl(100)", "note": "No temperature can be given in rev-vdW-DF2, r²SCAN+rVV10 and optB88-vdW. As the precursor lands, a ligand already lets go of much of its hold on the metal, so its binding includes that, and its first barriers aren't those of the whole molecule. Whether a search finds such a form is partly chance, and can make similar precursors' binding differ by over 2 eV. The precursor's carbon has no sink in the model's main runs, so any that stays shuts the face, and limits the growth by assumption. A lack of deposition by the precursor alone, or a window's upper end, is therefore no sign that it's stable. In the other limit, if its carbon can also become graphite with no barrier, which may be too easy, the precursor alone still stops up to 650 °C in rev-vdW-DF2. Other residues, or fragments that don't reach bare C, can still shut the face, so that is no sign of stability either.", "RPBE": 898.0}, {"member": "RuAl(110)", "note": "No temperature can be given in RPBE. The precursor's carbon has no sink in the model's main runs, so any that stays shuts the face, and limits the growth by assumption. A lack of deposition by the precursor alone, or a window's upper end, is therefore no sign that it's stable. In the other limit, if its carbon can also become graphite with no barrier, which may be too easy, the precursor alone first goes on depositing at 450 °C in rev-vdW-DF2. Only bare C atoms and chains become graphite, so any other fragments can jam the face, and delay that by over 100 K.", "rev-vdW-DF2": 723.0, "r²SCAN+rVV10": 773.0, "optB88-vdW": 773.0}], "agreement": {"margin": 25.0, "all methods but RPBE": {"on_each_member's_sign": {"agree": 2, "disagree": 0}, "on_each_pair's_order": {"agree": 1, "disagree": 0}}, "all methods": {"on_each_member's_sign": {"agree": 2, "disagree": 0}, "on_each_pair's_order": {"agree": 1, "disagree": 0}}, "r²SCAN+rVV10 against rev-vdW-DF2": {"on_each_member's_sign": {"agree": 2, "disagree": 0}, "on_each_pair's_order": {"agree": 1, "disagree": 0}, "mean_difference": 37.5, "mean_absolute_difference_as_percent_of_the_mean_size": 6.4, "mean_absolute_difference_in_changes_between_members_as_percent_of_their_mean_size": 9.1}, "optB88-vdW against rev-vdW-DF2": {"on_each_member's_sign": {"agree": 2, "disagree": 0}, "on_each_pair's_order": {"agree": 1, "disagree": 0}, "mean_difference": 12.5, "mean_absolute_difference_as_percent_of_the_mean_size": 6.4, "mean_absolute_difference_in_changes_between_members_as_percent_of_their_mean_size": 27.3}}}, {"quantity": "the width of the film's window of self-limited growth up to 400 °C, in K (25 for each temperature in it)", "methods_and_checks": ["Our own mean-field simulations of thermal ALD on one face of the film, every 25 °C from 50 to 650 °C, with rate constants from plane-wave DFT: rev-vdW-DF2's structures and vibrations, and each functional's single points. Doses are 10 Pa of the precursor for 2 s and 100 Pa of each co-reactant for 10 s. optB88-vdW is close kin to rev-vdW-DF2, and RPBE has no dispersion, which can give a molecule a false barrier to landing. The model has only the film's own surface and buries free carbon only where a quantity says so, so it can miss the decomposition that ends a real window. It assumes that by-products never return, so that an uphill cycle can run, that a dose of Si or B limits itself, and that just one layer of a compound film can react in a cycle, and mixes freely. It also assumes that H and a co-reactant's own species don't crowd the precursor's, though in DFT's layers they do. Many windows rest on that, so a note gives rev-vdW-DF2's value with shared crowding where it differs. Each cycle has its own list of steps, whose choice can change a carbon-bearing precursor's growth hundreds of times, and decide whether there is any. A full layer can jam, since a step's products need their whole size in it, which can give a false lack of growth. Growth can be very sensitive to those sizes: making one residue 7% smaller cut one cycle's a hundredfold, and giving fragments that differ only in H their own sizes, in place of one, moved some onsets by over 200 K, in several functionals alike. Growth counts as the film's where it's near its composition, the precursor doesn't go on depositing with its residues, and no one foreign solid stays favoured, with over one atom a nm² of its foreign elements on the face, through all the doses (in unlimited growth, the precursor's) of the last cycle, or of most of the last ones where they swing. One usually is after some dose, so a real film may be impure. Growth doesn't count as self-limited where a longer dose of the precursor, or of a co-reactant with Al or Zn, was found to raise the deposit steeply, to several layers. All four functionals put every checked deposition from a halide, a carbonyl or RuO4 too far uphill, by about half of its enthalpy's mean size, so a lack of growth, or etching, may be false even where they agree. This model missed our pass mark against published processes (70% of each outcome right, and temperatures within 50 K, better than guessing their median and 75% in order). So did an earlier version, whose cases guided its changes. It ran at its own doses, on flat faces, and is fitted to no case, but wasn't built blind to any. Growth counted, self-limited or not, at any temperature that the paper tried, unless one foreign solid stayed favoured. The figures are rev-vdW-DF2's. Its new cases are too few for a pass. Of 6 processes that grew the metal, it grew it in 3, but all of those are just old cases with one more dose. In 6 that grew an oxide or a nitride, it grew no metal, but nothing else either. For 7 precursors, its temperatures of decomposition were a mean 219 K from the published ones (42% of the absolute temperature; +162 K with its sign), or 120 K (23%; +40 K) if their carbon can become graphite, against 85 K for guessing their median. Many of the published ones are only upper bounds, and one is disputed. On the old cases, which are no test of the changes, it grew the metal in 19 of the 24 that did (RPBE in 4, and rev-vdW-DF2 in 2 if every adsorbate crowds every other), and wrongly in 3 of the 11 that didn't. It was off by 78 K (16%; +58 K) in 18 lowest reported temperatures of growth, against 47 K for guessing, and by 267 K (50%; +255 K) in 8 of decomposition, or 126 K (24%; +37 K) with graphite, against 86 K. Temperatures outside 50 to 650 °C count as those ends, and without graphite 9 of the 15 precursors didn't decompose below 650 °C. Most of the processes that grew the metal burn the ligands of Ru, Rh or Ir, and none confirms the model's growth from a chloride, or of a silicide or an aluminide. The model also missed our pass mark on published processes for Co, Cu, Ni, Pt, W and four nitrides, with no silicide or aluminide among them. They were listed beforehand, but the model was then changed after runs on closely related cycles, and a few weren't calculated. In rev-vdW-DF2 it grew the metal in 13 of 15 that did (7 if every adsorbate crowds every other, and 4 in RPBE), though two of those were only a Cu precursor's own decomposition. The count stayed at 13 until more of nitrogen's steps were added, which made it 14, but that came after these results had been seen, so the gain is no test. It grew the metal in just 2 of 12 more that had been set aside as poorer tests. It grew a conducting nitride in 2 of 10 that did, and only from 450 °C. Of 28 that gave an oxide, another nitride or nothing, it wrongly grew the conductor in 11 (4 with that crowding), and nothing in 14. With O₂ or O₃ as the only co-reactant, all 12 processes of Co, Cu, Ni and W really gave oxides, but it gave the metal in 7. It was off by a mean 122 K (23% of the absolute temperature; +89 K with its sign) in 11 lowest reported temperatures of growth, most of all on the nitrides, against 79 K for guessing their median. In 11 temperatures of decomposition, many only bounds and none on Cu or Ni, it was off by 264 K (51%; +264 K), or 135 K (26%; +84 K) with graphite, against 66 K. Those figures count as 650 °C the 2 that didn't grow below that, and the 7 that didn't decompose (1 with graphite)."], "members": [{"member": "Ru(0001)", "note": "The precursor's carbon has no sink in the model's main runs, so any that stays shuts the face, and limits the growth by assumption. A lack of deposition by the precursor alone, or a window's upper end, is therefore no sign that it's stable. In the other limit, if its carbon can also become graphite with no barrier, which may be too easy, the precursor alone first goes on depositing at 175 °C in rev-vdW-DF2. Only bare C atoms and chains become graphite, so any other fragments can jam the face, and delay that by over 100 K.", "rev-vdW-DF2": 0.0, "r²SCAN+rVV10": 0.0, "optB88-vdW": 0.0, "RPBE": 0.0}, {"member": "RuAl(100)", "note": "As the precursor lands, a ligand already lets go of much of its hold on the metal, so its binding includes that, and its first barriers aren't those of the whole molecule. Whether a search finds such a form is partly chance, and can make similar precursors' binding differ by over 2 eV. The precursor's carbon has no sink in the model's main runs, so any that stays shuts the face, and limits the growth by assumption. A lack of deposition by the precursor alone, or a window's upper end, is therefore no sign that it's stable. In the other limit, if its carbon can also become graphite with no barrier, which may be too easy, the precursor alone still stops up to 650 °C in rev-vdW-DF2. Other residues, or fragments that don't reach bare C, can still shut the face, so that is no sign of stability either. No calculated solid limits how fast AlH3 can leave, so that volatility is assumed.", "rev-vdW-DF2": 0.0, "r²SCAN+rVV10": 0.0, "optB88-vdW": 0.0, "RPBE": 0.0}, {"member": "RuAl(110)", "note": "The precursor's carbon has no sink in the model's main runs, so any that stays shuts the face, and limits the growth by assumption. A lack of deposition by the precursor alone, or a window's upper end, is therefore no sign that it's stable. In the other limit, if its carbon can also become graphite with no barrier, which may be too easy, the precursor alone first goes on depositing at 450 °C in rev-vdW-DF2. Only bare C atoms and chains become graphite, so any other fragments can jam the face, and delay that by over 100 K.", "rev-vdW-DF2": 0.0, "r²SCAN+rVV10": 0.0, "optB88-vdW": 0.0, "RPBE": 0.0}], "agreement": {"margin": 25.0, "all methods but RPBE": {"on_each_member's_sign": {"agree": 0, "disagree": 0, "too_close_to_tell": 3}, "on_each_pair's_order": {"agree": 0, "disagree": 0, "too_close_to_tell": 3}}, "all methods": {"on_each_member's_sign": {"agree": 0, "disagree": 0, "too_close_to_tell": 3}, "on_each_pair's_order": {"agree": 0, "disagree": 0, "too_close_to_tell": 3}}, "r²SCAN+rVV10 against rev-vdW-DF2": {"on_each_member's_sign": {"agree": 0, "disagree": 0, "too_close_to_tell": 3}, "on_each_pair's_order": {"agree": 0, "disagree": 0, "too_close_to_tell": 3}, "mean_difference": 0.0, "mean_absolute_difference_as_percent_of_the_mean_size": null, "mean_absolute_difference_in_changes_between_members_as_percent_of_their_mean_size": null}, "optB88-vdW against rev-vdW-DF2": {"on_each_member's_sign": {"agree": 0, "disagree": 0, "too_close_to_tell": 3}, "on_each_pair's_order": {"agree": 0, "disagree": 0, "too_close_to_tell": 3}, "mean_difference": 0.0, "mean_absolute_difference_as_percent_of_the_mean_size": null, "mean_absolute_difference_in_changes_between_members_as_percent_of_their_mean_size": null}, "RPBE against rev-vdW-DF2": {"on_each_member's_sign": {"agree": 0, "disagree": 0, "too_close_to_tell": 3}, "on_each_pair's_order": {"agree": 0, "disagree": 0, "too_close_to_tell": 3}, "mean_difference": 0.0, "mean_absolute_difference_as_percent_of_the_mean_size": null, "mean_absolute_difference_in_changes_between_members_as_percent_of_their_mean_size": null}}}]}